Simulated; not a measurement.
{"material": "P6₃/mmc CuS(0001) on P-4m2 AlInP₂(112) [zincblende (110)]", "family": "metals on semiconductors and insulators", "design": {"substrate": "AlInP2", "film": "CuS", "fit": 1}, "method": "One abrupt interface between two stoichiometric slabs in vacuum, at 0 K, with the film strained to the substrate. Indices are on the axes of each space group's standard setting. Each crystal was relaxed beforehand in r²SCAN+rVV10 in VASP. The learned potential PET-MAD ranked its faces and endings, and with D3 chose the arrangement, and but for magnetic metals and some other magnets set the film's thinning and inner displacements and each slab's far face, which DFT holds as they are. r²SCAN+rVV10 in our DFT code (PAW, 480 eV, dipole correction) relaxed up to 6 Å on each side of the interface, and the same atoms of each slab alone, for up to three pairs of endings. The values are those of the pair whose joined cell has the lowest energy in that DFT, once their unlike far faces are allowed for. The joined cells have the same atoms, and what one far face costs more than another is taken from single points of the same method, on slabs as wide as one repeat of the ending, which have those far faces, as the potential relaxed them, under the same top. Band edges are those of the unstrained bulk crystals in HSE06, plus any spin–orbit shift, lined up by the atoms' potentials in each slab's middle, and followed to the interface along any field there. The spin–orbit shifts of AlInP₂ are from r²SCAN in VASP.", "check_against_measurements": {"summary": "The barriers were compared with published measurements on 249 pairs, whatever face was measured and with a pair's two barriers related by its measured gap, and were 0.45 eV off for electrons and 0.53 for holes (root mean square), with the largest misses on wide gaps. Their differences between two substrates under one metal beat predicting none, though for electrons only narrowly without the gaps of over 5 eV, but those between two metals on one substrate didn't: they were 0.44 eV off against 0.38, though 70% of those measured at 0.2 eV or more had the right sign. The works were compared with those of 62 pairs, mostly from liquid drops on ceramics or glass and then raised by 28% (the median by which the solid metals' calculated surface energies exceed their liquids' measured surface tensions), and were 0.76 J/m² too high on average, most of all on nitrides, SiC and diamond, and their differences were worse than predicting none (1.04 against 0.54 J/m²). The dipole is unchecked. Where two metals' barriers were calculated to differ by 0.65 eV or more, the measured difference was typically a third of that, so a ranking of metals is the calculation's, and may not hold in real contacts. The 25 electron barriers that were calculated at 0.6 eV or less, with 1.5 eV or more for holes, were 0.5 eV too low on average. About a fifth of the library was added after this comparison: most of its magnets, ordered alloys and semimetals, every crystal of over 24 atoms, and those with Pr, Nd or a noble gas. Eleven electron barriers with those metals, seven of them Cr's, were then 0.77 eV off, or 0.43 without Cr on BN, which was 2.2 eV too low. Three more were stopped unfinished.", "properties": {"electron barrier": {"bar": "missed, with an error in a change of substrate of 0.63 eV, against a bar of 0.40 and 1.31 for predicting no change", "least_change_taken_as_resolved": "0.65 eV"}, "hole barrier": {"bar": "missed, with an error in a change of substrate of 0.80 eV, against a bar of 0.40 and 1.71 for predicting no change", "least_change_taken_as_resolved": "0.8 eV"}}, "failed": {"a barrier's change between two metals on one substrate": "an error of 0.44 eV, against a bar of 0.40 and 0.38 for predicting no change", "work of separation": "an error in a change of 1.04 J/m², against a bar of 0.45 and 0.54 for predicting no change"}}, "known_limit": "Against measurements of liquid metals on crystals with a gap, this method's works of separation did worse than predicting no change. They are those of ideal, clean faces, and can be many times the measured ones, above all on diamond, SiC and nitrides.", "warnings": ["AlInP₂ is a small ordered cell, which stands for a crystal whose mixed atoms are usually disordered. Its gap and band edges may differ from a random one's by a few tenths of an eV.", "Nothing tests how far the two crystals would react in time, or whether this interface could be grown. Other faces, endings or oxygen contents can give very different values."], "caution": "Some of these results are doubtful; see the notes after them.", "substrate": {"formula": "AlInP2", "space_group": "P-4m2", "lattice_lengths_A": [4.0, 4.0, 5.688], "face": "(112)", "cells_in_the_ending": 1, "outer_planes_before_relaxing": "AlInP₂, AlInP₂ at 2.1 Å", "on_the_relaxed_bare_face": "each element's outermost atom lies at a depth of 0.0 Å for P, 0.7 Å for In and 0.8 Å for Al", "hse06_gap_eV": 2.19, "r2scan_rvv10_gap_without_spin_orbit_coupling_eV": 1.84, "spin_orbit_coupling_included": true, "bare_ionisation_energy_eV": 5.84, "bare_electron_affinity_eV": 3.65}, "film": {"formula": "CuS", "space_group": "P6_3/mmc", "lattice_lengths_A": [3.755, 3.755, 16.253], "face": "(0001)", "cells_in_the_ending": 1, "outer_planes_before_relaxing": "CuS, Cu at 2.3 Å", "on_the_relaxed_bare_face": "each element's outermost atom lies at a depth of 0.0 Å for S and 0.0 Å for Cu", "note": "The lattice lengths are the unstrained crystal's, and the bare levels the strained film's.", "bare_work_function_eV": 5.66}, "fit": "11 cells of CuS(0001) on 3 of AlInP₂(112), with [5-4-10] along [20-1], in 136.1 Å² and 240 atoms; the film is strained by +3.8% and −2.4% in the plane and −0.2% along its normal", "values": {"electron_barrier_eV": 1.0, "hole_barrier_eV": 1.19, "work_of_separation_J_per_m2": 0.63, "shortest_distance_across_A": 2.17, "interface_dipole_eV": 1.01}, "standard_errors": {}, "definitions": {"electron_barrier_eV": "The substrate's conduction edge less the Fermi level.", "hole_barrier_eV": "The Fermi level less the substrate's valence edge.", "work_of_separation_J_per_m2": "The energy to part the interface into two relaxed slabs, with the film still strained.", "shortest_distance_across_A": "The shortest distance between an atom of the substrate and one of the film.", "interface_dipole_eV": "How far joining raises the film's levels against the substrate's, from where a common vacuum level puts them."}, "search": ["the learned potential PET-MAD, with D3's dispersion, relaxed 32 placings of 2 pairs of endings, and has a work of separation of 0.82 J/m² for this one", "AlInP₂ ends, before relaxing and in one cell of its face, in AlInP₂, AlInP₂ at 2.1 Å", "CuS ends, before relaxing and in one cell of its face, in CuS, Cu at 2.3 Å", "AlInP₂'s indices are on its ordered cell's axes, and its (112) is the (110) face of its parent zincblende"], "other_endings": ["in the same DFT with CuS ending in Cu, S at 0.7 Å, S at 2.8 Å, which ranks 0.33 J/m² behind: electron barrier 0.75 eV, hole barrier 1.44 eV, dipole −0.60 eV and work of separation 0.83 J/m², with a bare work function of 3.80 eV for CuS and Cu–P nearest across (its joined cell's furthest atom, of Cu, moved 0.53 Å)"], "bonding": "shortest distance across 2.17 Å (S–P, the film's atom first); contacts within 1.17 times their covalent radii and 0.7 Å of both atoms' shortest: S–P 2.2 per nm² at 2.17–2.20 Å, Cu–P 2.2 per nm² at 2.25–2.33 Å, S–Al 2.2 per nm² at 2.28–2.40 Å, S–In 2.9 per nm² at 2.53–2.87 Å, Cu–Al 0.7 per nm² at 2.90 Å, Cu–In 2.2 per nm² at 3.07–3.17 Å", "structure": {"cell_A": [[5.656, 8.022, 0.0], [-11.313, 8.022, 0.0], [0.0, 0.0, 46.08]], "symbols": "P In Al P P In Al P P In Al P P In Al P P In Al P P In Al P P In Al P P In Al P P In Al P P In Al P P In Al P P In Al P P In Al P P In Al P P In Al P P In Al P P In Al P P In Al P P In Al P P In Al P P In Al P P In Al P P In Al P P In Al P P In Al P P In Al P P In Al P Cu S S Cu Cu S Cu S S Cu Cu S Cu S S Cu Cu S Cu S S Cu Cu S Cu S S Cu Cu S Cu S S Cu Cu S Cu S S Cu Cu S Cu S S Cu Cu S Cu S S Cu Cu S Cu S S Cu Cu S Cu S S Cu Cu S Cu S S Cu Cu S Cu S S Cu Cu S Cu S S Cu Cu S Cu S S Cu Cu S Cu S S Cu Cu S Cu S S Cu Cu S Cu S S Cu Cu S Cu S S Cu Cu S Cu S S Cu Cu S Cu S S Cu Cu S Cu S S Cu Cu S", "substrate_atoms": 108, "positions_from_the_learned_potential_A": [[-7.13, 5.84, 7.07], [5.26, 7.99, 7.75], [-0.42, 11.93, 7.79], [-1.68, 10.06, 7.23], [-4.26, 11.87, 9.27], [-2.83, 13.96, 9.24], [-2.84, 9.97, 9.29], [-4.23, 8.04, 9.46], [-1.43, 9.88, 11.25], [-5.68, 11.98, 11.39], [-5.67, 15.98, 11.38], [-7.11, 6.05, 11.42], [-9.9, 7.88, 13.27], [-2.83, 9.97, 13.36], [-2.83, 13.98, 13.36], [-4.24, 12.07, 13.45], [-7.07, 5.88, 15.28], [-5.66, 16.0, 15.37], [-5.66, 11.99, 15.37], [-1.41, 10.07, 15.46], [-4.24, 11.91, 17.28], [-2.83, 14.0, 17.37], [-2.83, 9.99, 17.37], [-4.24, 8.08, 17.46], [-1.37, 9.88, 19.2], [-5.7, 12.02, 19.34], [-0.0, 0.01, 19.38], [-7.01, 6.07, 19.37], [-9.8, 7.97, 21.22], [-2.95, 9.96, 21.15], [-8.43, 6.03, 21.23], [-4.18, 12.16, 21.34], [-7.19, 5.94, 23.15], [-5.47, 7.85, 23.53], [-5.31, 12.14, 23.38], [-1.51, 10.09, 23.11], [-7.13, 13.87, 7.07], [-0.39, 7.99, 7.75], [-6.08, 11.93, 7.79], [-7.33, 10.06, 7.23], [1.39, 3.85, 9.27], [2.83, 5.94, 9.24], [-8.5, 9.97, 9.29], [-9.89, 8.04, 9.46], [-7.09, 9.88, 11.25], [-0.03, 3.96, 11.39], [-0.02, 7.96, 11.38], [4.2, 6.05, 11.42], [1.41, 7.88, 13.27], [-8.48, 9.97, 13.36], [2.83, 5.96, 13.36], [1.41, 4.05, 13.45], [-7.07, 13.9, 15.28], [-0.0, 7.98, 15.37], [0.0, 3.97, 15.37], [-7.07, 10.07, 15.46], [1.41, 3.89, 17.28], [2.83, 5.98, 17.37], [-8.48, 9.99, 17.37], [-9.9, 8.08, 17.46], [-7.1, 9.93, 19.33], [0.06, 3.96, 19.43], [0.01, 7.95, 19.36], [4.22, 6.1, 19.53], [1.46, 7.86, 21.27], [-8.37, 10.04, 21.56], [2.82, 5.95, 21.47], [1.41, 4.04, 21.63], [-6.96, 13.89, 23.35], [-11.21, 7.98, 23.26], [-0.18, 4.07, 23.44], [-6.61, 10.15, 23.49], [-1.48, 5.84, 7.07], [-6.05, 7.99, 7.75], [-0.42, 3.91, 7.79], [-1.68, 2.04, 7.23], [-4.26, 3.85, 9.27], [-2.83, 5.94, 9.24], [2.82, 9.97, 9.29], [1.42, 8.04, 9.46], [-1.43, 1.86, 11.25], [-0.03, 11.98, 11.39], [-5.67, 7.96, 11.38], [-1.46, 6.05, 11.42], [-4.24, 7.88, 13.27], [2.83, 9.97, 13.36], [-2.83, 5.96, 13.36], [-4.24, 4.05, 13.45], [-1.41, 5.88, 15.28], [-5.66, 7.98, 15.37], [0.0, 11.99, 15.37], [-1.41, 2.05, 15.46], [-4.24, 3.89, 17.28], [-2.83, 5.98, 17.37], [2.83, 9.99, 17.37], [1.41, 8.08, 17.46], [-1.42, 1.9, 19.31], [0.03, 11.98, 19.41], [-5.68, 8.01, 19.35], [-1.39, 6.04, 19.46], [-4.29, 7.86, 21.25], [2.76, 10.01, 21.39], [-2.88, 5.97, 21.31], [-4.28, 4.08, 21.56], [-1.54, 5.95, 23.2], [-0.15, 8.03, 23.17], [-0.27, 12.01, 23.32], [-1.38, 2.0, 23.43], [-4.08, 12.72, 39.01], [-4.99, 10.73, 38.83], [-5.01, 10.72, 36.65], [-6.44, 12.38, 35.97], [-4.19, 12.58, 33.66], [-6.36, 12.38, 33.67], [-6.41, 12.36, 31.34], [-4.99, 10.69, 30.66], [-4.92, 10.65, 28.48], [-4.09, 12.66, 27.8], [-6.18, 12.35, 26.22], [-4.05, 12.37, 25.3], [-10.25, 8.34, 39.01], [-5.51, 14.37, 38.83], [-5.53, 14.37, 36.65], [4.36, 8.01, 35.97], [-10.36, 8.21, 33.66], [4.43, 8.01, 33.67], [4.39, 7.98, 31.34], [-5.5, 14.34, 30.66], [-5.44, 14.34, 28.51], [-10.26, 8.34, 27.82], [4.68, 7.9, 26.18], [-10.06, 7.93, 25.5], [-7.17, 10.53, 39.01], [-8.08, 8.54, 38.83], [-8.1, 8.53, 36.65], [-9.52, 10.2, 35.97], [-7.27, 10.4, 33.66], [-9.45, 10.19, 33.67], [-9.49, 10.17, 31.34], [-8.08, 8.5, 30.66], [-8.1, 8.53, 28.56], [-7.15, 10.55, 28.07], [-9.45, 10.03, 25.59], [-7.25, 10.44, 25.53], [3.12, 9.8, 39.01], [2.2, 7.81, 38.83], [2.19, 7.8, 36.65], [0.76, 9.47, 35.97], [3.01, 9.67, 33.66], [0.84, 9.46, 33.67], [0.79, 9.44, 31.34], [2.21, 7.77, 30.66], [2.22, 7.8, 28.52], [3.14, 9.79, 28.0], [1.14, 9.65, 25.58], [3.38, 9.63, 25.39], [0.54, 3.96, 39.01], [-0.37, 1.98, 38.83], [-0.39, 1.97, 36.65], [-1.81, 3.63, 35.97], [0.44, 3.83, 33.66], [-1.74, 3.63, 33.67], [-1.78, 3.61, 31.34], [-0.36, 1.94, 30.66], [-0.32, 1.97, 28.52], [0.52, 4.01, 27.92], [-1.51, 3.58, 26.3], [0.66, 3.87, 25.54], [3.63, 6.15, 39.01], [2.72, 4.16, 38.83], [2.7, 4.16, 36.65], [1.27, 5.82, 35.97], [3.52, 6.02, 33.66], [1.35, 5.82, 33.67], [1.31, 5.8, 31.34], [2.72, 4.13, 30.66], [2.71, 4.17, 28.52], [3.68, 6.15, 28.01], [1.51, 5.92, 25.63], [3.72, 5.98, 25.46], [-0.48, 11.26, 39.01], [-1.39, 9.27, 38.83], [-1.41, 9.26, 36.65], [-2.84, 10.93, 35.97], [-0.59, 11.13, 33.66], [-2.76, 10.92, 33.67], [-2.81, 10.9, 31.34], [-1.39, 9.23, 30.66], [-1.38, 9.28, 28.53], [-0.5, 11.29, 27.93], [-2.5, 10.59, 25.06], [-0.31, 11.34, 25.6], [-3.06, 5.42, 39.01], [-3.97, 3.43, 38.83], [-3.98, 3.43, 36.65], [-5.41, 5.09, 35.97], [-3.16, 5.29, 33.66], [-5.34, 5.09, 33.67], [-5.38, 5.07, 31.34], [-3.96, 3.4, 30.66], [-3.97, 3.4, 28.56], [-3.03, 5.35, 27.82], [-5.19, 5.37, 26.05], [-3.06, 5.05, 25.6], [0.03, 7.61, 39.01], [-0.88, 5.62, 38.83], [-0.9, 5.62, 36.65], [-2.33, 7.28, 35.97], [-0.07, 7.48, 33.66], [-2.25, 7.28, 33.67], [-2.29, 7.25, 31.34], [-0.88, 5.58, 30.66], [-0.88, 5.65, 28.56], [0.04, 7.63, 27.97], [-2.1, 6.98, 25.21], [0.16, 7.64, 25.68], [-6.65, 6.88, 39.01], [-1.91, 12.91, 38.83], [-1.93, 12.91, 36.65], [-9.01, 6.55, 35.97], [-6.76, 6.75, 33.66], [-8.94, 6.55, 33.67], [-8.98, 6.52, 31.34], [-1.91, 12.88, 30.66], [-1.93, 12.92, 28.54], [-6.62, 6.89, 28.06], [-8.51, 6.27, 24.96], [-6.58, 7.05, 25.84], [-3.57, 9.07, 39.01], [-4.48, 7.08, 38.83], [-4.5, 7.07, 36.65], [-5.92, 8.74, 35.97], [-3.67, 8.94, 33.66], [-5.85, 8.73, 33.67], [-5.89, 8.71, 31.34], [-4.48, 7.04, 30.66], [-4.41, 7.01, 28.58], [-3.48, 8.96, 27.78], [-5.68, 9.04, 26.58], [-3.62, 8.71, 25.44]], "relaxed_positions_A": [[-7.13, 5.84, 7.07], [5.26, 7.99, 7.75], [-0.42, 11.93, 7.79], [-1.68, 10.06, 7.23], [-4.26, 11.87, 9.27], [-2.83, 13.96, 9.24], [-2.84, 9.97, 9.29], [-4.23, 8.04, 9.46], [-1.43, 9.88, 11.25], [-5.68, 11.98, 11.39], [-5.67, 15.98, 11.38], [-7.11, 6.05, 11.42], [-9.9, 7.88, 13.27], [-2.83, 9.97, 13.36], [-2.83, 13.98, 13.36], [-4.24, 12.07, 13.45], [-7.07, 5.88, 15.28], [-5.66, 16.0, 15.37], [-5.66, 11.99, 15.37], [-1.41, 10.07, 15.46], [-4.24, 11.91, 17.28], [-2.83, 14.0, 17.37], [-2.83, 9.99, 17.37], [-4.24, 8.08, 17.46], [-1.37, 9.88, 19.21], [-5.69, 12.02, 19.35], [-0.0, 0.01, 19.38], [-7.01, 6.06, 19.36], [-9.79, 7.97, 21.22], [-2.94, 9.96, 21.16], [-8.43, 6.02, 21.21], [-4.19, 12.15, 21.36], [-7.2, 5.95, 23.14], [-5.49, 7.82, 23.55], [-5.28, 12.13, 23.44], [-1.49, 10.07, 23.13], [-7.13, 13.87, 7.07], [-0.39, 7.99, 7.75], [-6.08, 11.93, 7.79], [-7.33, 10.06, 7.23], [1.39, 3.85, 9.27], [2.83, 5.94, 9.24], [-8.5, 9.97, 9.29], [-9.89, 8.04, 9.46], [-7.09, 9.88, 11.25], [-0.03, 3.96, 11.39], [-0.02, 7.96, 11.38], [4.2, 6.05, 11.42], [1.41, 7.88, 13.27], [-8.48, 9.97, 13.36], [2.83, 5.96, 13.36], [1.41, 4.05, 13.45], [-7.07, 13.9, 15.28], [0.0, 7.98, 15.37], [0.0, 3.97, 15.37], [-7.07, 10.07, 15.46], [1.41, 3.89, 17.28], [2.83, 5.98, 17.37], [-8.48, 9.99, 17.37], [-9.9, 8.08, 17.46], [-7.1, 9.93, 19.33], [0.06, 3.97, 19.44], [0.0, 7.96, 19.37], [4.23, 6.1, 19.53], [1.47, 7.87, 21.28], [-8.36, 10.06, 21.56], [2.83, 5.95, 21.47], [1.41, 4.05, 21.64], [-6.93, 13.88, 23.36], [-11.19, 7.98, 23.28], [-0.19, 4.09, 23.46], [-6.59, 10.15, 23.5], [-1.48, 5.84, 7.07], [-6.05, 7.99, 7.75], [-0.42, 3.91, 7.79], [-1.68, 2.04, 7.23], [-4.26, 3.85, 9.27], [-2.83, 5.94, 9.24], [2.82, 9.97, 9.29], [1.42, 8.04, 9.46], [-1.43, 1.86, 11.25], [-0.03, 11.98, 11.39], [-5.67, 7.96, 11.38], [-1.46, 6.05, 11.42], [-4.24, 7.88, 13.27], [2.83, 9.97, 13.36], [-2.83, 5.96, 13.36], [-4.24, 4.05, 13.45], [-1.41, 5.88, 15.28], [-5.66, 7.98, 15.37], [0.0, 11.99, 15.37], [-1.41, 2.05, 15.46], [-4.24, 3.89, 17.28], [-2.83, 5.98, 17.37], [2.83, 9.99, 17.37], [1.41, 8.08, 17.46], [-1.42, 1.92, 19.32], [0.03, 11.97, 19.41], [-5.68, 8.01, 19.36], [-1.39, 6.04, 19.45], [-4.29, 7.87, 21.27], [2.76, 10.02, 21.4], [-2.87, 5.98, 21.32], [-4.28, 4.09, 21.56], [-1.57, 5.95, 23.23], [-0.15, 8.0, 23.17], [-0.3, 12.02, 23.3], [-1.36, 2.0, 23.42], [-4.08, 12.7, 39.06], [-4.99, 10.71, 38.88], [-5.01, 10.71, 36.69], [-6.44, 12.37, 36.02], [-4.19, 12.57, 33.71], [-6.36, 12.37, 33.71], [-6.4, 12.34, 31.39], [-4.99, 10.67, 30.7], [-4.95, 10.65, 28.54], [-4.12, 12.65, 27.83], [-6.16, 12.38, 26.18], [-4.01, 12.38, 25.37], [-10.25, 8.33, 39.06], [-5.5, 14.36, 38.88], [-5.52, 14.35, 36.69], [4.36, 7.99, 36.02], [-10.36, 8.19, 33.71], [4.44, 7.99, 33.71], [4.4, 7.97, 31.39], [-5.5, 14.32, 30.7], [-5.47, 14.33, 28.56], [-10.27, 8.31, 27.86], [4.7, 7.91, 26.15], [-10.05, 7.96, 25.54], [-7.17, 10.51, 39.06], [-8.08, 8.52, 38.88], [-8.09, 8.52, 36.69], [-9.52, 10.18, 36.02], [-7.27, 10.38, 33.71], [-9.45, 10.18, 33.71], [-9.49, 10.16, 31.39], [-8.07, 8.49, 30.7], [-8.1, 8.49, 28.61], [-7.16, 10.5, 28.11], [-9.45, 10.05, 25.6], [-7.26, 10.47, 25.54], [3.12, 9.78, 39.06], [2.21, 7.8, 38.88], [2.19, 7.79, 36.69], [0.76, 9.45, 36.02], [3.01, 9.65, 33.71], [0.84, 9.45, 33.71], [0.8, 9.43, 31.39], [2.21, 7.76, 30.7], [2.2, 7.8, 28.57], [3.13, 9.8, 28.04], [1.14, 9.62, 25.56], [3.37, 9.61, 25.38], [0.55, 3.95, 39.06], [-0.36, 1.96, 38.88], [-0.38, 1.96, 36.69], [-1.81, 3.62, 36.02], [0.44, 3.82, 33.71], [-1.73, 3.62, 33.71], [-1.77, 3.59, 31.39], [-0.36, 1.92, 30.7], [-0.34, 1.94, 28.57], [0.51, 3.96, 27.94], [-1.56, 3.58, 26.22], [0.64, 3.88, 25.57], [3.63, 6.14, 39.06], [2.72, 4.15, 38.88], [2.7, 4.14, 36.69], [1.28, 5.81, 36.02], [3.53, 6.01, 33.71], [1.35, 5.8, 33.71], [1.31, 5.78, 31.39], [2.73, 4.11, 30.7], [2.71, 4.14, 28.57], [3.65, 6.15, 28.07], [1.51, 5.92, 25.62], [3.71, 5.99, 25.45], [-0.48, 11.24, 39.06], [-1.39, 9.25, 38.88], [-1.41, 9.25, 36.69], [-2.84, 10.91, 36.02], [-0.59, 11.11, 33.71], [-2.76, 10.91, 33.71], [-2.8, 10.89, 31.39], [-1.39, 9.22, 30.7], [-1.39, 9.26, 28.58], [-0.51, 11.25, 27.93], [-2.51, 10.62, 25.06], [-0.3, 11.34, 25.6], [-3.05, 5.41, 39.06], [-3.96, 3.42, 38.88], [-3.98, 3.41, 36.69], [-5.41, 5.08, 36.02], [-3.16, 5.28, 33.71], [-5.33, 5.07, 33.71], [-5.37, 5.05, 31.39], [-3.96, 3.38, 30.7], [-3.99, 3.42, 28.6], [-3.02, 5.37, 27.88], [-5.23, 5.36, 26.08], [-3.11, 5.06, 25.66], [0.03, 7.6, 39.06], [-0.88, 5.61, 38.88], [-0.9, 5.6, 36.69], [-2.32, 7.26, 36.02], [-0.07, 7.46, 33.71], [-2.25, 7.26, 33.71], [-2.29, 7.24, 31.39], [-0.87, 5.57, 30.7], [-0.88, 5.61, 28.6], [0.01, 7.6, 27.99], [-2.16, 6.99, 25.23], [0.14, 7.63, 25.71], [-6.65, 6.87, 39.06], [-1.91, 12.9, 38.88], [-1.92, 12.89, 36.69], [-9.01, 6.54, 36.02], [-6.76, 6.74, 33.71], [-8.93, 6.53, 33.71], [-8.97, 6.51, 31.39], [-1.9, 12.86, 30.7], [-1.94, 12.89, 28.59], [-6.63, 6.84, 28.08], [-8.53, 6.31, 24.93], [-6.58, 7.06, 25.87], [-3.57, 9.06, 39.06], [-4.48, 7.07, 38.88], [-4.5, 7.06, 36.69], [-5.92, 8.72, 36.02], [-3.67, 8.92, 33.71], [-5.85, 8.72, 33.71], [-5.89, 8.7, 31.39], [-4.47, 7.03, 30.7], [-4.44, 7.02, 28.63], [-3.52, 8.97, 27.84], [-5.68, 9.11, 26.44], [-3.6, 8.73, 25.52]], "largest_force_eV_per_A": 0.017}, "notes_on_the_results": {"warnings": ["The comparison with measurements ranked the pairs of endings by their works of separation less the learned potential's costs of cutting their faces, and wasn't repeated with this ranking."]}, "run_times": ["structure search with the learned potential PET-MAD and D3 (240 atoms): 530 s on 16 vCPUs (AMD EPYC).", "r²SCAN+rVV10 potentials and edges of a bulk crystal in our DFT code (4 atoms): 5 s on 16 vCPUs (AMD EPYC).", "HSE06 band edges of a bulk crystal in our DFT code (4 atoms): 7 s on 16 vCPUs (AMD EPYC).", "r²SCAN+rVV10 relaxation of a slab in our DFT code, 5 runs (108 to 240 atoms): 138 to 1,648 s each on 16 vCPUs (AMD EPYC, Intel Xeon).", "r²SCAN+rVV10 single point of a slab in our DFT code, 2 runs (240 atoms): 301 to 385 s each on 60 vCPUs (AMD EPYC, Intel Xeon).", "r²SCAN+rVV10 single point of a slab in our DFT code, 3 runs (108 to 132 atoms): 78 to 173 s each on 16 vCPUs (Intel Xeon).", "r²SCAN+rVV10 single points of two or three slabs that differ in their far faces, for the ranking, in our DFT code (12 to 24 atoms): 168 s on 16 vCPUs (Intel Xeon).", "HSE06 band edges of AlInP₂, at listed points and over the zone, in our DFT code (4 atoms): 9 s on 16 vCPUs (AMD EPYC)."]}